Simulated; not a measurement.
{"formula": "Hf2Pd2Ge", "space_group": "P4/mbm", "property": "orbital make-up of the electronic states", "method": {"name": "r²SCAN, with Löwdin's projections of the states", "program": "our DFT code", "known_error": "In our tests on 61 crystals, our DFT code and VASP agreed within 0.05 eV on a centre and 1 point on a share nine times in ten, but another choice of orbitals often changes a share by 10 to 60% of itself, and typically moves a centre by 0.1 eV, or by 0.3 for an early metal's d and 0.7 for a metal's p."}, "notes": ["Our DFT code projects the states on free atoms' orbitals, made orthogonal by Löwdin's method, and our own script averages over energy, so counts and shares are approximate.", "A shell's centre is the mean energy of the middle 80% of its filled states, over all its element's atoms, and its marks are the means around their 10% and 90% points. Its count includes its share of the bonds, so a formally empty shell has one too.", "Energies are from the Fermi level, and states are counted down to −12 eV, or −17 for Hf 5d, Ge 4s and Ge 4p. A shell may have gaps between its marks, so its centre is a mean and needn't be a level. Weight in a distant band can pull a mark far out, and the centre too.", "Densities of states are of both spins, and are converged to about 5%, except beside narrow peaks and in dips. Those at the Fermi level are averaged over about 0.1 eV, so beside a steep edge they take in its tail.", "The rest of the states lies in shells that aren't named, such as most elements' outer s, or in no orbital, as between the atoms. Most metals' empty p shells aren't projected on, so their neighbours' counts and shares take in part of that weight.", "These states are calculated without spin–orbit coupling, which would split Hf 5d."], "values": {"filled_shells": {"Hf 5d": {"electrons_per_atom": 2.9, "centre_eV": -2.93, "lower_mark_eV": -6.1, "upper_mark_eV": -0.4}, "Pd 4d": {"electrons_per_atom": 9.1, "centre_eV": -4.33, "lower_mark_eV": -5.6, "upper_mark_eV": -2.7}, "Ge 4s": {"electrons_per_atom": 1.5, "centre_eV": -8.85, "lower_mark_eV": -10.2, "upper_mark_eV": -3.2}, "Ge 4p": {"electrons_per_atom": 3.0, "centre_eV": -3.32, "lower_mark_eV": -6.0, "upper_mark_eV": -0.9}}, "states_at_the_fermi_level_per_eV_per_atom": 0.34, "mean_states_per_eV_per_atom_in_ranges_from_the_fermi_level": {"−1.5 to 0 eV": 0.49, "−0.3 to 0 eV": 0.39, "0 to 0.3 eV": 0.37, "0 to 1.5 eV": 0.6}, "shares_at_the_fermi_level_percent": {"Hf 5d": 56, "Ge 4p": 13, "Pd 4d": 12, "Ge 4s": 1, "the rest": 17}, "states_at_the_fermi_level_per_eV_per_atom_of_its_element": {"Hf 5d": 0.49, "Pd 4d": 0.1, "Ge 4s": 0.024, "Ge 4p": 0.22}}, "structure": {"cell": {"a": 7.202, "c": 3.48}, "sites": [["Hf", "4g", 0.1709, 0.6709, 0], ["Pd", "4h", 0.3691, 0.8691, 0.5], ["Ge", "2b", 0, 0, 0.5]], "relaxed_in": "r²SCAN", "starting_structure": "a guess, made by putting other elements into a known structure and scaling its cell"}, "ground_state": {"method": "r²SCAN", "program": "our DFT code", "energy_above_hull_meV_per_atom": 247, "magnetic_order": "none"}, "notes_on_the_results": {"notes": ["Within 1.5 eV of the Fermi level the density of states, per eV and atom and averaged over about 0.1 eV, is highest (1.02) at the upper end of that range. Within 1.5 eV of the Fermi level it is lowest (0.34) at +0.45 eV."]}, "run_times": {"this_property": ["Our DFT code, r²SCAN single point with density of states (10 atoms, 250 k-points, 1,539-point k-mesh for the density of states): 15 s on 16 vCPUs (AMD EPYC)."]}}